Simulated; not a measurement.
{"series": "Adsorption of TiCl4 on rutile TiO₂(110), beyond DFT", "what_changes": "how the surface is ended", "about": "These values are gathered from the members' own records, and the series may have further members that aren't given here. A pair of members is compared in the methods that have both. The methods disagree on it if two put it in opposite orders, each by more than any stated margin, and it's otherwise too close to tell if one is within that margin. Signs are counted likewise. A percentage is null where the mean size is within the margin. Agreement between methods doesn't show that they're right.", "quantities": [{"quantity": "adsorption energy, in eV", "methods_and_checks": ["Plane-wave PAW DFT, with one adsorbate in a periodic slab's cell. A learned potential proposed the poses, r²SCAN+rVV10 relaxed the best, and the other functionals took its lowest structure, which they relaxed again on metals and left as it was elsewhere, so another form may be lower in them. Each value is for the lowest structure found in which the adsorbate stays whole, counted from the clean slab and the free adsorbate, and is negative for binding. A member that reacted in every start, or in effect in its lowest structure, is missing. Reactions weren't searched for and no barrier was calculated, so a member with no remark on a lower product may be only metastable too. Members can also differ in their cell, as each one's coverage shows, and unlike surfaces in their slab's thickness and in how fully they're ended. The methods beyond DFT are single points on r²SCAN+rVV10's structures. The RPA takes the whole slab and PBEsol's orbitals, and rSE adds renormalised single excitations. A CCSD(T)-corrected value is RPA+rSE's on the slab, or failing that r²SCAN+rVV10's, plus CCSD(T)'s difference from it on a capped cluster."], "members": [{"member": "bare rutile TiO₂(110)", "note": "0.9 per nm²; Cl bonded to the surface's Ti at 2.95 Å; the search also met a lower product of a reaction, at -2.05 eV in r²SCAN+rVV10; in r²SCAN+rVV10 its class is unchecked against measurements; in RPA+rSE its class is unchecked against measurements", "RPA+rSE": -0.9, "RPA": -0.64, "r²SCAN+rVV10": -0.77, "rev-vdW-DF2": -0.61, "RPBE-D3": -0.66, "HSE06-D3": -1.02, "ωB97M-V": -0.82}, {"member": "chlorinated rutile TiO₂(110), with 2.6 terminal Cl and 2.6 bridging Cl per nm²", "note": "0.9 per nm²; Cl bonded to the surface's Ti at 2.55 Å; in r²SCAN+rVV10 its class is unchecked against measurements; in RPA+rSE its class is unchecked against measurements; a value beyond DFT has a doubt", "RPA+rSE": -1.01, "RPA": -0.5, "r²SCAN+rVV10": -0.66, "rev-vdW-DF2": -0.46, "RPBE-D3": -0.35, "HSE06-D3": -0.9, "ωB97M-V": -0.69}, {"member": "fluorinated rutile TiO₂(110), with 5.2 terminal F and 5.2 bridging F per nm²", "note": "0.9 per nm²; no bond to the surface; counted from a metastable form of the clean slab; in r²SCAN+rVV10 its class is unchecked against measurements; in RPA+rSE its class is unchecked against measurements", "RPA+rSE": -0.41, "RPA": -0.29, "r²SCAN+rVV10": -0.38, "rev-vdW-DF2": -0.27, "RPBE-D3": -0.36, "HSE06-D3": -0.54, "ωB97M-V": -0.39}], "agreement": {"margin": 0.05, "all methods": {"on_each_member's_sign": {"agree": 3, "disagree": 0}, "on_each_pair's_order": {"agree": 1, "disagree": 1, "too_close_to_tell": 1}}, "RPA against RPA+rSE": {"on_each_member's_sign": {"agree": 3, "disagree": 0}, "on_each_pair's_order": {"agree": 2, "disagree": 1}, "mean_difference": 0.297, "mean_absolute_difference_as_percent_of_the_mean_size": 38.4, "mean_absolute_difference_in_changes_between_members_as_percent_of_their_mean_size": 65.0}, "r²SCAN+rVV10 against RPA+rSE": {"on_each_member's_sign": {"agree": 3, "disagree": 0}, "on_each_pair's_order": {"agree": 2, "disagree": 1}, "mean_difference": 0.17, "mean_absolute_difference_as_percent_of_the_mean_size": 22.0, "mean_absolute_difference_in_changes_between_members_as_percent_of_their_mean_size": 53.3}, "rev-vdW-DF2 against RPA+rSE": {"on_each_member's_sign": {"agree": 3, "disagree": 0}, "on_each_pair's_order": {"agree": 2, "disagree": 1}, "mean_difference": 0.327, "mean_absolute_difference_as_percent_of_the_mean_size": 42.2, "mean_absolute_difference_in_changes_between_members_as_percent_of_their_mean_size": 68.3}, "RPBE-D3 against RPA+rSE": {"on_each_member's_sign": {"agree": 3, "disagree": 0}, "on_each_pair's_order": {"agree": 1, "disagree": 1, "too_close_to_tell": 1}, "mean_difference": 0.317, "mean_absolute_difference_as_percent_of_the_mean_size": 40.9, "mean_absolute_difference_in_changes_between_members_as_percent_of_their_mean_size": 101.7}, "HSE06-D3 against RPA+rSE": {"on_each_member's_sign": {"agree": 3, "disagree": 0}, "on_each_pair's_order": {"agree": 2, "disagree": 1}, "mean_difference": -0.0467, "mean_absolute_difference_as_percent_of_the_mean_size": 15.5, "mean_absolute_difference_in_changes_between_members_as_percent_of_their_mean_size": 40.0}, "ωB97M-V against RPA+rSE": {"on_each_member's_sign": {"agree": 3, "disagree": 0}, "on_each_pair's_order": {"agree": 2, "disagree": 1}, "mean_difference": 0.14, "mean_absolute_difference_as_percent_of_the_mean_size": 18.1, "mean_absolute_difference_in_changes_between_members_as_percent_of_their_mean_size": 50.0}}}]}